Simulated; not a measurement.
{"series": "Core-level shifts of the host's atoms around a guest on a site of Zn next to an interstitial F in crystalline InGaZnO₄, with Ga and Zn ordered in rows", "what_changes": "the guest and the charge, and with them at times the shape or the kind of site", "about": "These values are gathered from the members' own records, and the series may have further members that aren't given here. A pair of members is compared in the methods that have both. The methods disagree on it if two put it in opposite orders, each by more than any stated margin, and it's otherwise too close to tell if one is within that margin. Signs are counted likewise. A percentage is null where the mean size is within the margin. Agreement between methods doesn't show that they're right.", "quantities": [{"quantity": "the O 1s shift of any O that is bonded to H, or else of the defect's own O, or else of the one whose bonds it changes most, or if our count of bonds finds none, of the one within 5.5 Å that has the largest initial-state shift, against its own site in the perfect crystal (or, if it's on none, the mean of the sites), in eV", "methods_and_checks": ["Each is a ΔSCF shift in VASP, with a whole core hole, on r²SCAN's structure in a cell of 168 sites, and is positive for a higher binding energy. A small v is a vacancy. This method missed its lab check: r²SCAN's shifts of hosts' atoms were a mean 56% off those measured for the same bonds at surfaces, at interfaces and in films, mostly too large at charged defects and too small at neutral ones, and its shifts of guests were 89% off. That of Si–H in silicon had the wrong sign, and no metal's line was checked."], "members": [{"member": "Al_Zn–F_i(0)", "note": "The O is on or near a site of its own, 1.8 Å from the nearest part of the defect, and has 1 Al at 1.79 Å, 1 Ga at 1.79 Å, 1 Zn at 2.10 Å and 1 F at 2.30 Å.", "r²SCAN": -1.1, "HSE06": -1.14, "PBEsol": -1.06}, {"member": "Mg_Zn–F_i(-1)", "note": "The O is on or near a site of its own, 2.1 Å from the nearest part of the defect, and has 2 Ga at 1.81 to 2.02 Å, 1 Mg at 2.06 Å, 1 Zn at 2.09 Å and 1 F at 2.37 Å.", "r²SCAN": -0.8, "HSE06": -0.81, "PBEsol": -0.78}], "agreement": {"margin": 0.1, "all methods": {"on_each_member's_sign": {"agree": 2, "disagree": 0}, "on_each_pair's_order": {"agree": 1, "disagree": 0}}, "HSE06 against r²SCAN": {"on_each_member's_sign": {"agree": 2, "disagree": 0}, "on_each_pair's_order": {"agree": 1, "disagree": 0}, "mean_difference": -0.025, "mean_absolute_difference_as_percent_of_the_mean_size": 2.6, "mean_absolute_difference_in_changes_between_members_as_percent_of_their_mean_size": 10.0}, "PBEsol against r²SCAN": {"on_each_member's_sign": {"agree": 2, "disagree": 0}, "on_each_pair's_order": {"agree": 1, "disagree": 0}, "mean_difference": 0.03, "mean_absolute_difference_as_percent_of_the_mean_size": 3.2, "mean_absolute_difference_in_changes_between_members_as_percent_of_their_mean_size": 6.7}}}]}